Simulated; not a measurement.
{"series": "Fe clusters on Ag(111)", "what_changes": "the number of atoms", "about": "These values are gathered from the members' own records, and the series may have further members that aren't given here. A pair of members is compared in the methods that have both. The methods disagree on it if two put it in opposite orders, each by more than any stated margin, and it's otherwise too close to tell if one is within that margin. Signs are counted likewise. A percentage is null where the mean size is within the margin. Agreement between methods doesn't show that they're right.", "quantities": [{"quantity": "binding of the last atom, against a lone adatom, in eV", "methods_and_checks": ["Slab DFT in our DFT code, on the lowest flat and heaped clusters that a search with learned potentials and DFT found. Each semilocal method relaxed those, and any hybrid's or VASP's values are single points. A positive binding is a gain. One that breaks or much stretches a bond of the slab counts as reacted, and is used only where no other was found, or where most clusters react. A cluster is heaped if an atom sits on top of others, or stands over 1.2 Å above one and clearly further from the slab, so an upright one counts. Any other is called flat, and can be tilted, puckered or even three-dimensional. Either may be a saddle. This method missed our own marks against measurements. In r²SCAN+rVV10, dimers' binding on metals had a median error of 47% (0.09 eV; always guessing the measured median gives 34%), too strong in 6 of 14, with the right sign in 10 of 11 changes over 0.1 eV. Lone atoms' binding, nearly all on metals, had a median error of 26% (0.53 eV; always guessing the measured median gives 15%), too strong in 21 of 26, with the right sign in 48 of 62 changes over 0.1 eV. Whether the flat cluster of six is the lower gave the observed wetting in 50 of 59 pairs, and wrongly said 'wets' in 9 and 'does not wet' in 0, while guessing that metals alone are wetted gets 50. No nitride, silica or passivated face was among these. The search can miss a form's lowest cluster, and the slab, its mesh or a sheet's cell can be too small. A search of twice the effort from another seed, on 25 random pairs whose surface mostly stays intact, ended over 0.1 eV lower for 8 of 129 structures and as much higher for 1 (by at most 1.2 eV, or 11% of that one's binding against free atoms). It found 6 forms that the first hadn't, and missed 3. With a denser mesh (and a metal one layer thicker) or a wider sheet, the binding per atom of 12 clusters of four against free atoms moved by at most 0.09 eV (2%). Heaped less flat moved by at most 0.11 eV (10% of its mean size), but for one case whose new search missed the lowest heap, by 2.0 eV."], "members": [{"member": "2 atoms", "r²SCAN+rVV10": 0.45, "RPBE": 0.85}, {"member": "3 atoms", "r²SCAN+rVV10": 1.49, "RPBE": 1.48}, {"member": "4 atoms", "r²SCAN+rVV10": 1.12, "RPBE": 1.35}, {"member": "5 atoms", "r²SCAN+rVV10": 1.51, "RPBE": 1.72}, {"member": "6 atoms", "r²SCAN+rVV10": 1.13, "RPBE": 1.2}], "agreement": {"margin": 0.05, "RPBE against r²SCAN+rVV10": {"on_each_member's_sign": {"agree": 5, "disagree": 0}, "on_each_pair's_order": {"agree": 8, "disagree": 0, "too_close_to_tell": 2}, "mean_difference": 0.18, "mean_absolute_difference_as_percent_of_the_mean_size": 16.1, "mean_absolute_difference_in_changes_between_members_as_percent_of_their_mean_size": 39.4}}}, {"quantity": "energy per atom over the bulk metal, in eV", "methods_and_checks": ["Slab DFT in our DFT code, on the lowest flat and heaped clusters that a search with learned potentials and DFT found. Each semilocal method relaxed those, and any hybrid's or VASP's values are single points. A positive binding is a gain. One that breaks or much stretches a bond of the slab counts as reacted, and is used only where no other was found, or where most clusters react. A cluster is heaped if an atom sits on top of others, or stands over 1.2 Å above one and clearly further from the slab, so an upright one counts. Any other is called flat, and can be tilted, puckered or even three-dimensional. Either may be a saddle. This method missed our own marks against measurements. In r²SCAN+rVV10, dimers' binding on metals had a median error of 47% (0.09 eV; always guessing the measured median gives 34%), too strong in 6 of 14, with the right sign in 10 of 11 changes over 0.1 eV. Lone atoms' binding, nearly all on metals, had a median error of 26% (0.53 eV; always guessing the measured median gives 15%), too strong in 21 of 26, with the right sign in 48 of 62 changes over 0.1 eV. Whether the flat cluster of six is the lower gave the observed wetting in 50 of 59 pairs, and wrongly said 'wets' in 9 and 'does not wet' in 0, while guessing that metals alone are wetted gets 50. No nitride, silica or passivated face was among these. The search can miss a form's lowest cluster, and the slab, its mesh or a sheet's cell can be too small. A search of twice the effort from another seed, on 25 random pairs whose surface mostly stays intact, ended over 0.1 eV lower for 8 of 129 structures and as much higher for 1 (by at most 1.2 eV, or 11% of that one's binding against free atoms). It found 6 forms that the first hadn't, and missed 3. With a denser mesh (and a metal one layer thicker) or a wider sheet, the binding per atom of 12 clusters of four against free atoms moved by at most 0.09 eV (2%). Heaped less flat moved by at most 0.11 eV (10% of its mean size), but for one case whose new search missed the lowest heap, by 2.0 eV."], "members": [{"member": "2 atoms", "r²SCAN+rVV10": 2.24, "RPBE": 2.05}, {"member": "3 atoms", "r²SCAN+rVV10": 1.82, "RPBE": 1.69}, {"member": "4 atoms", "r²SCAN+rVV10": 1.7, "RPBE": 1.55}, {"member": "5 atoms", "r²SCAN+rVV10": 1.55, "RPBE": 1.39}, {"member": "6 atoms", "r²SCAN+rVV10": 1.51, "RPBE": 1.37}], "agreement": {"margin": 0.04, "RPBE against r²SCAN+rVV10": {"on_each_member's_sign": {"agree": 5, "disagree": 0}, "on_each_pair's_order": {"agree": 9, "disagree": 0, "too_close_to_tell": 1}, "mean_difference": -0.154, "mean_absolute_difference_as_percent_of_the_mean_size": 8.7, "mean_absolute_difference_in_changes_between_members_as_percent_of_their_mean_size": 8.1}}}, {"quantity": "heaped less flat, for the whole cluster (positive if flat is lower), in eV", "methods_and_checks": ["Slab DFT in our DFT code, on the lowest flat and heaped clusters that a search with learned potentials and DFT found. Each semilocal method relaxed those, and any hybrid's or VASP's values are single points. A positive binding is a gain. One that breaks or much stretches a bond of the slab counts as reacted, and is used only where no other was found, or where most clusters react. A cluster is heaped if an atom sits on top of others, or stands over 1.2 Å above one and clearly further from the slab, so an upright one counts. Any other is called flat, and can be tilted, puckered or even three-dimensional. Either may be a saddle. This method missed our own marks against measurements. In r²SCAN+rVV10, dimers' binding on metals had a median error of 47% (0.09 eV; always guessing the measured median gives 34%), too strong in 6 of 14, with the right sign in 10 of 11 changes over 0.1 eV. Lone atoms' binding, nearly all on metals, had a median error of 26% (0.53 eV; always guessing the measured median gives 15%), too strong in 21 of 26, with the right sign in 48 of 62 changes over 0.1 eV. Whether the flat cluster of six is the lower gave the observed wetting in 50 of 59 pairs, and wrongly said 'wets' in 9 and 'does not wet' in 0, while guessing that metals alone are wetted gets 50. No nitride, silica or passivated face was among these. The search can miss a form's lowest cluster, and the slab, its mesh or a sheet's cell can be too small. A search of twice the effort from another seed, on 25 random pairs whose surface mostly stays intact, ended over 0.1 eV lower for 8 of 129 structures and as much higher for 1 (by at most 1.2 eV, or 11% of that one's binding against free atoms). It found 6 forms that the first hadn't, and missed 3. With a denser mesh (and a metal one layer thicker) or a wider sheet, the binding per atom of 12 clusters of four against free atoms moved by at most 0.09 eV (2%). Heaped less flat moved by at most 0.11 eV (10% of its mean size), but for one case whose new search missed the lowest heap, by 2.0 eV."], "members": [{"member": "4 atoms", "r²SCAN+rVV10": 0.15, "RPBE": -0.04}, {"member": "5 atoms", "r²SCAN+rVV10": -0.48, "RPBE": -0.63}, {"member": "6 atoms", "r²SCAN+rVV10": -0.52, "RPBE": -0.71}], "agreement": {"margin": 0.05, "RPBE against r²SCAN+rVV10": {"on_each_member's_sign": {"agree": 2, "disagree": 0, "too_close_to_tell": 1}, "on_each_pair's_order": {"agree": 2, "disagree": 0, "too_close_to_tell": 1}, "mean_difference": -0.177, "mean_absolute_difference_as_percent_of_the_mean_size": 46.1, "mean_absolute_difference_in_changes_between_members_as_percent_of_their_mean_size": 6.0}}}]}